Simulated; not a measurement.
{"formula": "Ta2Cr4Si5", "space_group": "Ibam", "property": "a calculation that gave no result", "of": {"calculation": "magnetocrystalline anisotropy", "settings": {"functional": "r2SCAN", "self-consistent": false}}, "method": {"name": "magnetocrystalline anisotropy, for the crystal as relaxed in r²SCAN", "program": "dft"}, "notes": ["The remaining notes are on the crystal's structure and ground state.", "r²SCAN can give a metal moments that are too large, or that the real one lacks, and can choose the wrong order."], "caution": "The crystal's structure or ground state is in some doubt; see the notes after the results.", "structure": {"cell": {"a": 7.481, "b": 15.765, "c": 4.84}, "sites": [["Ta", "8j", 0.1199, 0.1423, 0], ["Cr", "8g", 0, 0.3078, 0.25], ["Cr", "8j", 0.2455, 0.4389, 0], ["Si", "4a", 0, 0, 0.25], ["Si", "8j", 0.0776, 0.5644, 0], ["Si", "8j", 0.2073, 0.7876, 0]], "relaxed_in": "r²SCAN", "starting_structure": "a guess, made by putting other elements into another crystal's structure, and relaxing or resizing it with learned potentials"}, "ground_state": {"method": "r²SCAN", "program": "dft", "energy_above_hull_meV_per_atom": 0, "magnetic_order": "antiferromagnetic"}, "notes_on_the_results": {"notes": ["The anisotropy is not settled, since the spins' response to spin–orbit coupling comes out unstable. An unstable response may be the method's fault, or the calculated collinear order may be no minimum.", "The remaining notes are on the crystal's structure and ground state.", "In its magnetic order, a distortion strains the crystal by up to 0.2% and shifts atoms by up to 0.04 Å, which is averaged out in the structure that is given."]}, "run_times": {"this_calculation": ["r²SCAN single point with force-theorem magnetic anisotropy, stopped by an error, 3 runs (22 atoms, 144 k-points, spin-polarised): 4.1 to 17 min each on 16 vCPUs, summing to 30 min."]}}